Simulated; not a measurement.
{"material": "I4₁/amd TiO₂(101) on P2₁/m ZrS₃(001)", "family": "junctions of semiconductors and insulators", "design": {"substrate": "ZrS3", "film": "TiO2 I4_1/amd", "fit": 1}, "method": "One abrupt interface between two stoichiometric slabs in vacuum, at 0 K, with the film strained to the substrate. Indices are on the axes of each space group's standard setting. Each crystal was relaxed beforehand in r²SCAN+rVV10 in VASP. The learned potential PET-MAD ranked its faces and endings, and with D3 chose the arrangement, and but for magnetic metals and some other magnets set the film's thinning and inner displacements and each slab's far face, which DFT holds as they are. r²SCAN+rVV10 in our DFT code (PAW, 480 eV, dipole correction) relaxed up to 6 Å on each side of the interface, and the same atoms of each slab alone, for up to three pairs of endings. The values are those of the pair with the highest work of separation less the cost of its two cuts, which is the potential's less what the bare slabs gain in DFT. Band edges are those of the unstrained bulk crystals in HSE06, plus any spin–orbit shift from r²SCAN in VASP, lined up by the atoms' potentials in each slab's middle, and followed to the interface along any field there.", "check_against_measurements": {"summary": "The valence offsets were compared with published measurements on 103 pairs, whatever face was measured, and the conduction offsets on 40, many of them derived from measured gaps. They were 0.91 and 0.93 eV off (root mean square). Half of the valence offsets were within 0.38 eV, but 19 missed by over 1 eV, and the worst by 3.9 eV. Sorted afterwards, those with a face that is said to be made neutral by a partly filled plane, or with a warning of a field, did no better than predicting no change, and those with a gap of over 6 eV were about 1.2 eV off. The work and the dipole are unchecked. About a fifth of the library was added after this comparison: most of its magnets, ordered alloys and semimetals, every crystal of over 24 atoms, and those with Pr, Nd or a noble gas.", "properties": {"valence offset": {"bar": "missed, with a mean error in a change of 0.92 eV, against a bar of 0.35 and 1.76 for predicting no change", "least_change_taken_as_resolved": "0.95 eV"}, "conduction offset": {"bar": "missed, with a mean error in a change of 0.70 eV, against a bar of 0.35 and 1.42 for predicting no change", "least_change_taken_as_resolved": "0.95 eV"}}}, "known_limit": "Our DFT code often warns that a k-mesh, which is shifted off Γ, lacks the crystal's symmetry. For 107 bulk crystals with that warning, the HSE06 gaps were within 0.1 eV of VASP's. Its effect on the slabs is untested.", "warnings": ["Nothing tests how far the two crystals would react in time, or whether this interface could be grown. Other faces, endings or oxygen contents can give very different values."], "substrate": {"formula": "ZrS3", "space_group": "P2_1/m", "lattice_lengths_A": [5.143, 3.637, 9.022], "face": "(001)", "cells_in_the_ending": 1, "outer_planes_before_relaxing": "S₂, Zr at 1.6 Å, S at 2.5 Å", "on_the_relaxed_bare_face": "each element's outermost atom lies at a depth of 0.0 Å for S and 1.6 Å for Zr", "hse06_gap_eV": 1.97, "r2scan_rvv10_gap_without_spin_orbit_coupling_eV": 1.43, "spin_orbit_coupling_included": true, "bare_ionisation_energy_eV": 6.61, "bare_electron_affinity_eV": 4.64}, "film": {"formula": "TiO2", "space_group": "I4_1/amd", "lattice_lengths_A": [3.785, 3.785, 9.516], "face": "(101)", "cells_in_the_ending": 1, "outer_planes_before_relaxing": "O, TiO at 0.8 Å, TiO at 1.5 Å, O at 2.3 Å", "on_the_relaxed_bare_face": "each element's outermost atom lies at a depth of 0.0 Å for O and 0.8 Å for Ti", "note": "The lattice lengths are the unstrained crystal's, and the bare levels the strained film's.", "hse06_gap_eV": 3.59, "r2scan_rvv10_gap_without_spin_orbit_coupling_eV": 2.48, "spin_orbit_coupling_included": false, "bare_ionisation_energy_eV": 8.4, "bare_electron_affinity_eV": 4.81}, "fit": "2 cells of TiO₂(101) on 2 of ZrS₃(001), with [010] along [010], in 37.4 Å² and 120 atoms; the film is strained by +0.4% and −3.9% in the plane and +2.1% along its normal", "values": {"valence_offset_eV": -1.51, "conduction_offset_eV": 0.12, "work_of_separation_J_per_m2": 0.29, "shortest_distance_across_A": 3.08, "interface_dipole_eV": 0.28, "alignment": "between types I and II, as the two conduction edges are nearly level"}, "standard_errors": {}, "definitions": {"valence_offset_eV": "The film's valence edge less the substrate's.", "conduction_offset_eV": "The film's conduction edge less the substrate's.", "work_of_separation_J_per_m2": "The energy to part the interface into two relaxed slabs, with the film still strained.", "shortest_distance_across_A": "The shortest distance between an atom of the substrate and one of the film.", "interface_dipole_eV": "How far joining raises the film's levels against the substrate's, from where a common vacuum level puts them."}, "search": ["the learned potential PET-MAD, with D3's dispersion, relaxed 32 placings, and has a work of separation of 0.32 J/m² for this one", "ZrS₃ ends, before relaxing and in one cell of its face, in S₂, Zr at 1.6 Å, S at 2.5 Å", "TiO₂ ends, before relaxing and in one cell of its face, in O, TiO at 0.8 Å, TiO at 1.5 Å, O at 2.3 Å"], "other_endings": [], "bonding": "shortest distance across 3.08 Å (O–S, the film's atom first); contacts within 1.17 times their covalent radii and 0.7 Å of both atoms' shortest: none", "structure": {"cell_A": [[3.637, 0.0, 0.0], [0.0, 10.286, 0.0], [0.0, 0.0, 60.48]], "symbols": "S S Zr S S Zr S S S S Zr S S Zr S S S S Zr S S Zr S S S S Zr S S Zr S S S S Zr S S Zr S S S S Zr S S Zr S S O Ti O O Ti O O Ti O O Ti O O Ti O O Ti O O Ti O O Ti O O Ti O O Ti O O Ti O O Ti O O Ti O O Ti O O Ti O O Ti O O Ti O O Ti O O Ti O O Ti O O Ti O O Ti O O Ti O O Ti O", "substrate_atoms": 48, "positions_from_the_learned_potential_A": [[0.91, 5.06, 6.96], [0.9, 1.98, 6.96], [2.73, 0.95, 8.53], [2.73, 3.52, 9.44], [0.91, 0.94, 10.4], [0.91, 3.52, 11.31], [2.73, 2.47, 12.87], [2.73, 4.54, 12.89], [0.91, 1.09, 15.91], [0.91, 3.15, 15.93], [2.73, 2.11, 17.49], [2.73, 4.68, 18.38], [0.91, 2.11, 19.36], [0.91, 4.68, 20.25], [2.73, 3.64, 21.81], [2.73, 0.56, 21.83], [0.91, 2.25, 24.85], [0.91, 4.31, 24.87], [2.73, 3.27, 26.43], [2.76, 0.7, 27.34], [0.91, 3.27, 28.3], [0.95, 0.7, 29.2], [2.66, 4.83, 30.79], [2.78, 1.76, 30.72], [0.91, 10.2, 6.96], [0.9, 7.12, 6.96], [2.73, 6.09, 8.53], [2.73, 8.66, 9.44], [0.91, 6.08, 10.4], [0.91, 8.66, 11.31], [2.73, 7.62, 12.87], [2.73, 9.68, 12.89], [0.91, 6.23, 15.91], [0.91, 8.29, 15.93], [2.73, 7.25, 17.49], [2.73, 9.82, 18.38], [0.91, 7.25, 19.36], [0.91, 9.82, 20.25], [2.73, 8.78, 21.81], [2.73, 5.7, 21.83], [0.91, 7.39, 24.85], [0.91, 9.46, 24.87], [2.73, 8.42, 26.43], [2.7, 5.84, 27.33], [0.91, 8.42, 28.3], [0.87, 5.85, 29.2], [2.81, 9.98, 30.81], [2.67, 6.9, 30.72], [3.58, 1.79, 53.52], [3.58, 0.15, 52.73], [1.77, 9.87, 53.03], [3.58, 8.53, 52.0], [1.76, 8.04, 52.05], [3.58, 1.05, 51.18], [1.76, 8.39, 49.99], [3.58, 1.5, 49.25], [1.77, 1.04, 49.14], [3.58, 9.89, 48.48], [1.77, 9.44, 48.34], [3.59, 2.5, 47.64], [1.77, 9.81, 46.41], [1.76, 8.02, 45.71], [1.77, 2.43, 45.57], [3.58, 1.0, 44.89], [1.77, 0.56, 44.75], [1.77, 9.05, 44.05], [1.77, 0.93, 42.82], [1.76, 9.42, 42.11], [3.58, 8.98, 41.98], [3.58, 2.41, 41.3], [1.77, 1.97, 41.16], [1.77, 0.17, 40.45], [1.77, 2.34, 39.23], [1.76, 0.54, 38.52], [3.58, 0.09, 38.42], [1.76, 8.96, 37.71], [3.59, 8.48, 37.62], [1.75, 1.59, 36.88], [3.57, 8.92, 35.68], [1.74, 1.92, 34.83], [3.56, 1.44, 34.87], [1.74, 0.1, 33.85], [3.56, 9.81, 34.12], [3.62, 8.16, 33.35], [1.76, 6.94, 53.52], [1.77, 5.29, 52.73], [3.58, 4.73, 53.03], [1.76, 3.38, 52.0], [3.58, 2.9, 52.05], [1.77, 6.2, 51.18], [3.58, 3.25, 49.99], [1.77, 6.65, 49.25], [3.58, 6.18, 49.14], [1.77, 4.74, 48.48], [3.59, 4.3, 48.34], [1.77, 7.65, 47.64], [3.58, 4.67, 46.41], [3.58, 2.88, 45.71], [3.58, 7.58, 45.57], [1.77, 6.15, 44.89], [3.59, 5.7, 44.75], [3.59, 3.91, 44.05], [3.58, 6.07, 42.82], [3.58, 4.28, 42.11], [1.77, 3.84, 41.98], [1.77, 7.55, 41.3], [3.59, 7.11, 41.16], [3.59, 5.31, 40.45], [3.58, 7.48, 39.23], [3.58, 5.69, 38.52], [1.77, 5.24, 38.42], [3.59, 3.81, 37.71], [1.77, 3.34, 37.62], [3.6, 6.73, 36.88], [1.78, 3.78, 35.69], [3.61, 7.07, 34.83], [1.79, 6.59, 34.87], [3.61, 5.24, 33.86], [1.79, 4.67, 34.13], [1.73, 3.02, 33.35]], "relaxed_positions_A": [[0.91, 5.06, 6.96], [0.9, 1.98, 6.96], [2.73, 0.95, 8.53], [2.73, 3.52, 9.44], [0.91, 0.94, 10.4], [0.91, 3.52, 11.31], [2.73, 2.47, 12.87], [2.73, 4.54, 12.89], [0.91, 1.09, 15.91], [0.91, 3.15, 15.93], [2.73, 2.11, 17.49], [2.73, 4.68, 18.38], [0.91, 2.11, 19.36], [0.91, 4.68, 20.25], [2.73, 3.64, 21.81], [2.73, 0.56, 21.83], [0.91, 2.25, 24.85], [0.91, 4.31, 24.87], [2.73, 3.27, 26.43], [2.76, 0.7, 27.33], [0.91, 3.28, 28.3], [0.95, 0.71, 29.2], [2.66, 4.84, 30.8], [2.78, 1.78, 30.72], [0.91, 10.2, 6.96], [0.9, 7.12, 6.96], [2.73, 6.09, 8.53], [2.73, 8.66, 9.44], [0.91, 6.08, 10.4], [0.91, 8.66, 11.31], [2.73, 7.62, 12.87], [2.73, 9.68, 12.89], [0.91, 6.23, 15.91], [0.91, 8.29, 15.93], [2.73, 7.25, 17.49], [2.73, 9.82, 18.38], [0.91, 7.25, 19.36], [0.91, 9.82, 20.25], [2.73, 8.78, 21.81], [2.73, 5.7, 21.83], [0.91, 7.39, 24.85], [0.91, 9.46, 24.87], [2.73, 8.42, 26.43], [2.7, 5.84, 27.33], [0.91, 8.42, 28.3], [0.87, 5.85, 29.19], [2.79, 9.99, 30.81], [2.68, 6.92, 30.71], [3.58, 1.8, 53.54], [3.58, 0.15, 52.75], [1.77, 9.87, 53.05], [3.58, 8.53, 52.02], [1.77, 8.04, 52.07], [3.59, 1.06, 51.2], [1.76, 8.4, 50.02], [3.58, 1.51, 49.27], [1.77, 1.04, 49.16], [3.58, 9.89, 48.5], [1.77, 9.44, 48.36], [3.59, 2.51, 47.66], [1.77, 9.82, 46.43], [1.77, 8.02, 45.73], [1.77, 2.44, 45.59], [3.58, 1.01, 44.91], [1.77, 0.56, 44.77], [1.77, 9.05, 44.07], [1.77, 0.93, 42.84], [1.77, 9.43, 42.13], [3.58, 8.98, 42.0], [3.58, 2.41, 41.32], [1.77, 1.97, 41.18], [1.77, 0.17, 40.48], [1.77, 2.34, 39.25], [1.77, 0.55, 38.54], [3.58, 0.09, 38.43], [1.76, 8.96, 37.73], [3.58, 8.48, 37.63], [1.75, 1.58, 36.89], [3.57, 8.92, 35.69], [1.74, 1.91, 34.85], [3.56, 1.44, 34.88], [1.74, 0.09, 33.87], [3.56, 9.8, 34.12], [3.63, 8.15, 33.37], [1.76, 6.94, 53.54], [1.77, 5.3, 52.75], [3.58, 4.73, 53.05], [1.76, 3.39, 52.02], [3.58, 2.9, 52.07], [1.77, 6.2, 51.2], [3.58, 3.25, 50.02], [1.77, 6.65, 49.27], [3.58, 6.19, 49.16], [1.77, 4.75, 48.5], [3.59, 4.3, 48.36], [1.77, 7.65, 47.66], [3.58, 4.67, 46.43], [3.58, 2.88, 45.73], [3.58, 7.58, 45.59], [1.77, 6.15, 44.91], [3.59, 5.71, 44.77], [3.59, 3.91, 44.07], [3.58, 6.08, 42.84], [3.58, 4.28, 42.13], [1.77, 3.84, 42.0], [1.77, 7.56, 41.32], [3.59, 7.11, 41.18], [3.59, 5.32, 40.48], [3.58, 7.48, 39.25], [3.58, 5.69, 38.54], [1.77, 5.24, 38.43], [3.59, 3.81, 37.73], [1.77, 3.34, 37.63], [3.6, 6.73, 36.9], [1.78, 3.77, 35.69], [3.61, 7.05, 34.85], [1.79, 6.58, 34.88], [3.61, 5.24, 33.87], [1.79, 4.65, 34.13], [1.73, 3.01, 33.37]], "largest_force_eV_per_A": 0.023}, "notes_on_the_results": {"warnings": ["In the slab of TiO₂, the elements' potentials have shifted from the bulk's by amounts that differ by 0.26 eV, and their mean places its edges."]}, "run_times": ["structure search with the learned potential PET-MAD and D3 (120 atoms): 135 s on 16 vCPUs (Intel Xeon).", "r²SCAN+rVV10 potentials and edges of a bulk crystal in our DFT code, 2 runs (6 to 8 atoms): 7 to 8 s each on 16 vCPUs (AMD EPYC, Intel Xeon).", "HSE06 band edges of a bulk crystal in our DFT code, 2 runs (6 to 8 atoms): 8 to 9 s each on 16 vCPUs (AMD EPYC).", "r²SCAN+rVV10 relaxation of a slab in our DFT code, 3 runs (48 to 120 atoms): 38 to 192 s each on 16 vCPUs (Intel Xeon).", "r²SCAN+rVV10 single point of a slab in our DFT code, 3 runs (48 to 120 atoms): 26 to 126 s each on 16 vCPUs (Intel Xeon)."]}